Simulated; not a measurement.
{"material": "P4₂/mnm GeO₂(100) on F-43m CdTe(110)", "family": "junctions of semiconductors and insulators", "design": {"substrate": "CdTe", "film": "GeO2", "fit": 1}, "method": "One abrupt interface between two stoichiometric slabs in vacuum, at 0 K, with the film strained to the substrate. Each crystal was relaxed beforehand in r²SCAN+rVV10 in VASP. The learned potential PET-MAD ranked its faces and endings, and with D3 chose the arrangement, and but for a ferromagnet set the film's thinning and inner displacements and each slab's far face, which DFT holds as they are. r²SCAN+rVV10 in our DFT code (PAW, 480 eV, dipole correction) relaxed up to 6 Å on each side of the interface, and the same atoms of each slab alone, for up to three pairs of endings. The values are those of the pair with the highest work of separation less what its two cuts cost in the potential. Band edges are those of the unstrained bulk crystals in HSE06, plus any spin–orbit shift from r²SCAN in VASP, lined up by the atoms' potentials in each slab's middle, and followed to the interface along any field there.", "check_against_measurements": {"summary": "The valence offsets were compared with published measurements on 103 pairs, whatever face was measured, and the conduction offsets on 40, many of them derived from measured gaps. They were 0.91 and 0.93 eV off (root mean square). Half of the valence offsets were within 0.38 eV, but 19 missed by over 1 eV, and the worst by 3.9 eV. Sorted afterwards, those with a face that is said to be made neutral by a partly filled plane, or with a warning of a field, did no better than predicting no change, and those with a gap of over 6 eV were about 1.2 eV off. The work and the dipole are unchecked. About a fifth of the library was added after this comparison: most of its magnets, ordered alloys and semimetals, every crystal of over 24 atoms, and those with Pr, Nd or a noble gas.", "properties": {"valence offset": {"bar": "missed, with a mean error in a change of 0.92 eV, against a bar of 0.35 and 1.76 for predicting no change", "least_change_taken_as_resolved": "0.95 eV"}, "conduction offset": {"bar": "missed, with a mean error in a change of 0.70 eV, against a bar of 0.35 and 1.42 for predicting no change", "least_change_taken_as_resolved": "0.95 eV"}}}, "known_limit": "Our DFT code often warns that a k-mesh, which is shifted off Γ, lacks the crystal's symmetry. For 107 bulk crystals with that warning, the HSE06 gaps were within 0.1 eV of VASP's. Its effect on the slabs is untested.", "warnings": ["Nothing tests whether the two crystals would react, or whether this interface could be grown. Other faces, endings or oxygen contents can give very different values."], "caution": "Some of these results are doubtful; see the notes after them.", "substrate": {"formula": "CdTe", "space_group": "F-43m", "lattice_lengths_A": [6.527, 6.527, 6.527], "face": "(110)", "cells_in_the_ending": 1, "outer_planes_before_relaxing": "CdTe, CdTe at 2.3 Å", "hse06_gap_eV": 1.29, "spin_orbit_coupling_included": true, "bare_ionisation_energy_eV": 5.45, "bare_electron_affinity_eV": 4.16}, "film": {"formula": "GeO2", "space_group": "P4_2/mnm", "lattice_lengths_A": [4.4, 4.4, 2.875], "face": "(100)", "cells_in_the_ending": 1, "outer_planes_before_relaxing": "O, Ge at 0.9 Å, O at 1.7 Å, O at 2.2 Å", "hse06_gap_eV": 3.75, "spin_orbit_coupling_included": true, "bare_ionisation_energy_eV": 9.74, "bare_electron_affinity_eV": 5.99}, "fit": "7 cells of GeO₂(100) on 3 of CdTe(110), with [010] along [1-10], in 90.4 Å² and 228 atoms; the film is strained by +4.9% and −2.7% in the plane and −1.0% along its normal", "values": {"valence_offset_eV": -3.76, "conduction_offset_eV": -1.31, "work_of_separation_J_per_m2": 0.33, "shortest_distance_across_A": 2.47, "interface_dipole_eV": 0.53, "alignment": "a broken gap (type III), with the lower conduction edge in GeO₂ and the higher valence edge in CdTe"}, "standard_errors": {"valence_offset_eV": 0.2, "conduction_offset_eV": 0.2}, "definitions": {"valence_offset_eV": "The film's valence edge less the substrate's.", "conduction_offset_eV": "The film's conduction edge less the substrate's.", "work_of_separation_J_per_m2": "The energy to part the interface into two relaxed slabs, with the film still strained.", "shortest_distance_across_A": "The shortest distance between an atom of the substrate and one of the film.", "interface_dipole_eV": "How far joining raises the film's levels against the substrate's, from where a common vacuum level puts them.", "standard_errors": "Rough allowances for tied endings, a field in a slab or charge in r²SCAN's bands. They aren't statistical, and leave out the method's own error."}, "search": ["the learned potential PET-MAD, with D3's dispersion, relaxed 32 placings, and has a work of separation of 0.35 J/m² for this one", "CdTe ends, before relaxing and in one cell of its face, in CdTe, CdTe at 2.3 Å", "GeO₂ ends, before relaxing and in one cell of its face, in O, Ge at 0.9 Å, O at 1.7 Å, O at 2.2 Å"], "other_endings": [], "bonding": "shortest distance across 2.47 Å (O–Cd, the film's atom first); contacts within 1.17 times their covalent radii and 0.7 Å of both atoms' shortest: none", "structure": {"cell_A": [[4.615, 0.0, 0.0], [0.0, 19.581, 0.0], [0.0, 0.0, 53.76]], "symbols": "Cd Te Cd Te Cd Te Cd Te Cd Te Cd Te Cd Te Cd Te Cd Te Cd Te Cd Te Cd Te Cd Te Cd Te Cd Te Cd Te Cd Te Cd Te Cd Te Cd Te Cd Te Cd Te Cd Te Cd Te Cd Te Cd Te Cd Te Cd Te Cd Te Cd Te O Ge O O Ge O O Ge O O Ge O O Ge O O Ge O O Ge O O Ge O O Ge O O Ge O O Ge O O Ge O O Ge O O Ge O O Ge O O Ge O O Ge O O Ge O O Ge O O Ge O O Ge O O Ge O O Ge O O Ge O O Ge O O Ge O O Ge O O Ge O O Ge O O Ge O O Ge O O Ge O O Ge O O Ge O O Ge O O Ge O O Ge O O Ge O O Ge O O Ge O O Ge O O Ge O O Ge O O Ge O O Ge O O Ge O O Ge O O Ge O O Ge O O Ge O O Ge O O Ge O O Ge O O Ge O O Ge O O Ge O", "substrate_atoms": 60, "positions_from_the_learned_potential_A": [[2.3, 3.73, 7.48], [4.61, 5.04, 6.67], [4.61, 19.51, 9.09], [2.3, 1.58, 9.22], [2.31, 3.26, 11.48], [0.0, 4.9, 11.48], [0.0, 6.53, 13.79], [2.31, 1.63, 13.79], [2.31, 3.26, 16.1], [0.0, 4.9, 16.1], [0.0, 0.0, 18.4], [2.31, 1.63, 18.4], [2.31, 3.26, 20.71], [0.0, 4.9, 20.71], [0.0, 0.0, 23.02], [2.31, 1.63, 23.02], [2.28, 3.26, 25.38], [4.59, 4.92, 25.34], [0.01, 0.25, 27.25], [2.32, 1.7, 27.66], [2.3, 10.26, 7.48], [4.61, 11.57, 6.67], [4.61, 6.46, 9.09], [2.3, 8.11, 9.22], [2.31, 9.79, 11.48], [0.0, 11.42, 11.48], [0.0, 13.05, 13.79], [2.31, 8.16, 13.79], [2.31, 9.79, 16.1], [0.0, 11.42, 16.1], [0.0, 6.53, 18.4], [2.31, 8.16, 18.4], [2.31, 9.79, 20.71], [0.0, 11.42, 20.71], [0.0, 6.53, 23.02], [2.31, 8.16, 23.02], [2.28, 9.82, 25.33], [4.6, 11.44, 25.3], [4.61, 6.99, 27.27], [2.31, 8.41, 27.69], [2.3, 16.79, 7.48], [4.61, 18.09, 6.67], [4.61, 12.99, 9.09], [2.3, 14.63, 9.22], [2.31, 16.32, 11.48], [0.0, 17.95, 11.48], [0.0, 19.58, 13.79], [2.31, 14.69, 13.79], [2.31, 16.32, 16.1], [0.0, 17.95, 16.1], [0.0, 13.05, 18.4], [2.31, 14.69, 18.4], [2.31, 16.32, 20.71], [0.0, 17.95, 20.71], [0.0, 13.05, 23.02], [2.31, 14.69, 23.02], [2.28, 16.25, 25.4], [4.59, 17.87, 25.26], [0.01, 13.36, 27.35], [2.32, 14.8, 27.73], [2.32, 0.44, 47.09], [2.82, 1.84, 46.09], [3.89, 0.44, 45.29], [1.49, 1.84, 44.8], [0.58, 0.44, 43.94], [4.37, 1.84, 43.04], [2.07, 0.44, 42.65], [2.89, 1.84, 41.76], [3.73, 0.45, 40.86], [1.42, 1.85, 40.47], [0.59, 0.44, 39.58], [4.36, 1.84, 38.69], [2.06, 0.44, 38.29], [2.89, 1.84, 37.4], [3.73, 0.45, 36.51], [1.42, 1.85, 36.12], [0.59, 0.44, 35.22], [4.38, 1.84, 34.31], [2.07, 0.44, 33.92], [2.91, 1.84, 33.06], [3.79, 0.43, 32.17], [1.6, 1.85, 31.68], [0.53, 0.45, 30.93], [4.57, 1.84, 29.94], [2.32, 3.24, 47.09], [2.82, 4.64, 46.09], [3.89, 3.24, 45.29], [1.49, 4.64, 44.8], [0.58, 3.24, 43.94], [4.37, 4.64, 43.04], [2.07, 3.24, 42.65], [2.89, 4.64, 41.76], [3.73, 3.25, 40.86], [1.42, 4.64, 40.47], [0.59, 3.24, 39.58], [4.36, 4.64, 38.69], [2.06, 3.24, 38.29], [2.89, 4.64, 37.4], [3.73, 3.25, 36.51], [1.42, 4.64, 36.12], [0.59, 3.24, 35.22], [4.38, 4.64, 34.31], [2.07, 3.24, 33.93], [2.9, 4.64, 33.07], [3.79, 3.25, 32.17], [1.58, 4.63, 31.71], [0.52, 3.24, 30.9], [0.07, 4.65, 29.86], [2.32, 6.04, 47.09], [2.82, 7.44, 46.09], [3.89, 6.04, 45.29], [1.49, 7.44, 44.8], [0.58, 6.04, 43.94], [4.37, 7.44, 43.04], [2.07, 6.04, 42.65], [2.89, 7.44, 41.76], [3.73, 6.04, 40.86], [1.42, 7.44, 40.47], [0.59, 6.04, 39.58], [4.36, 7.43, 38.69], [2.06, 6.03, 38.29], [2.89, 7.44, 37.4], [3.73, 6.04, 36.51], [1.42, 7.44, 36.12], [0.59, 6.04, 35.22], [4.38, 7.44, 34.3], [2.07, 6.05, 33.92], [2.91, 7.44, 33.05], [3.79, 6.03, 32.17], [1.59, 7.44, 31.67], [0.53, 6.02, 30.94], [4.61, 7.39, 29.9], [2.32, 8.84, 47.09], [2.82, 10.23, 46.09], [3.89, 8.84, 45.29], [1.49, 10.23, 44.8], [0.58, 8.84, 43.94], [4.37, 10.24, 43.04], [2.07, 8.84, 42.65], [2.89, 10.23, 41.76], [3.73, 8.84, 40.86], [1.42, 10.24, 40.47], [0.59, 8.84, 39.58], [4.36, 10.23, 38.69], [2.06, 8.83, 38.29], [2.89, 10.23, 37.4], [3.73, 8.84, 36.51], [1.42, 10.24, 36.12], [0.59, 8.84, 35.22], [4.38, 10.24, 34.3], [2.07, 8.84, 33.92], [2.91, 10.23, 33.05], [3.8, 8.83, 32.15], [1.59, 10.23, 31.68], [0.52, 8.83, 30.87], [0.03, 10.24, 29.86], [2.32, 11.63, 47.09], [2.82, 13.03, 46.09], [3.89, 11.63, 45.29], [1.49, 13.03, 44.8], [0.58, 11.63, 43.94], [4.37, 13.03, 43.04], [2.07, 11.63, 42.65], [2.89, 13.03, 41.76], [3.73, 11.64, 40.86], [1.42, 13.04, 40.47], [0.59, 11.63, 39.58], [4.36, 13.03, 38.69], [2.06, 11.63, 38.29], [2.89, 13.03, 37.4], [3.73, 11.64, 36.51], [1.42, 13.04, 36.12], [0.59, 11.63, 35.22], [4.38, 13.03, 34.3], [2.07, 11.63, 33.91], [2.91, 13.03, 33.05], [3.79, 11.64, 32.15], [1.58, 13.03, 31.66], [0.53, 11.62, 30.91], [0.04, 13.01, 29.85], [2.32, 14.43, 47.09], [2.82, 15.83, 46.09], [3.89, 14.43, 45.29], [1.49, 15.83, 44.8], [0.58, 14.43, 43.94], [4.37, 15.83, 43.04], [2.07, 14.43, 42.65], [2.89, 15.83, 41.76], [3.73, 14.43, 40.86], [1.42, 15.83, 40.47], [0.59, 14.43, 39.58], [4.36, 15.83, 38.69], [2.06, 14.43, 38.29], [2.89, 15.83, 37.4], [3.73, 14.43, 36.51], [1.42, 15.83, 36.12], [0.59, 14.43, 35.22], [4.38, 15.83, 34.3], [2.07, 14.43, 33.91], [2.91, 15.83, 33.04], [3.8, 14.42, 32.14], [1.59, 15.84, 31.67], [0.53, 14.44, 30.88], [4.6, 15.85, 29.9], [2.32, 17.23, 47.09], [2.82, 18.63, 46.09], [3.89, 17.23, 45.29], [1.49, 18.63, 44.8], [0.58, 17.23, 43.94], [4.37, 18.63, 43.04], [2.07, 17.23, 42.65], [2.89, 18.63, 41.76], [3.73, 17.23, 40.86], [1.42, 18.63, 40.47], [0.59, 17.23, 39.58], [4.36, 18.62, 38.69], [2.06, 17.22, 38.29], [2.89, 18.63, 37.4], [3.73, 17.23, 36.51], [1.42, 18.63, 36.12], [0.59, 17.23, 35.22], [4.38, 18.62, 34.31], [2.07, 17.22, 33.92], [2.9, 18.62, 33.07], [3.79, 17.24, 32.15], [1.57, 18.63, 31.69], [0.52, 17.24, 30.89], [0.09, 18.65, 29.83]], "relaxed_positions_A": [[2.3, 3.73, 7.48], [4.61, 5.04, 6.67], [4.61, 19.51, 9.09], [2.3, 1.58, 9.22], [2.31, 3.26, 11.48], [0.0, 4.9, 11.48], [0.0, 6.53, 13.79], [2.31, 1.63, 13.79], [2.31, 3.26, 16.1], [0.0, 4.9, 16.1], [0.0, 0.0, 18.4], [2.31, 1.63, 18.4], [2.31, 3.26, 20.71], [0.0, 4.9, 20.71], [0.0, 0.0, 23.02], [2.31, 1.63, 23.02], [2.27, 3.26, 25.35], [4.58, 4.92, 25.36], [0.0, 0.26, 27.19], [2.31, 1.7, 27.66], [2.3, 10.26, 7.48], [4.61, 11.57, 6.67], [4.61, 6.46, 9.09], [2.3, 8.11, 9.22], [2.31, 9.79, 11.48], [0.0, 11.42, 11.48], [0.0, 13.05, 13.79], [2.31, 8.16, 13.79], [2.31, 9.79, 16.1], [0.0, 11.42, 16.1], [0.0, 6.53, 18.4], [2.31, 8.16, 18.4], [2.31, 9.79, 20.71], [0.0, 11.42, 20.71], [0.0, 6.53, 23.02], [2.31, 8.16, 23.02], [2.24, 9.8, 25.31], [4.55, 11.4, 25.28], [4.57, 7.0, 27.23], [2.26, 8.45, 27.75], [2.3, 16.79, 7.48], [4.61, 18.09, 6.67], [4.61, 12.99, 9.09], [2.3, 14.63, 9.22], [2.31, 16.32, 11.48], [0.0, 17.95, 11.48], [0.0, 19.58, 13.79], [2.31, 14.69, 13.79], [2.31, 16.32, 16.1], [0.0, 17.95, 16.1], [0.0, 13.05, 18.4], [2.31, 14.69, 18.4], [2.31, 16.32, 20.71], [0.0, 17.95, 20.71], [0.0, 13.05, 23.02], [2.31, 14.69, 23.02], [2.24, 16.25, 25.39], [4.56, 17.85, 25.26], [-0.03, 13.33, 27.26], [2.28, 14.76, 27.77], [2.43, 0.45, 46.89], [2.93, 1.85, 45.89], [3.99, 0.45, 45.09], [1.59, 1.85, 44.6], [0.69, 0.45, 43.74], [4.48, 1.85, 42.85], [2.17, 0.45, 42.45], [3.0, 1.85, 41.56], [3.84, 0.45, 40.66], [1.53, 1.85, 40.27], [0.7, 0.45, 39.38], [4.47, 1.84, 38.49], [2.17, 0.44, 38.1], [3.0, 1.85, 37.2], [3.84, 0.45, 36.31], [1.53, 1.85, 35.92], [0.7, 0.45, 35.02], [4.47, 1.85, 34.14], [2.16, 0.45, 33.74], [3.01, 1.85, 32.85], [3.9, 0.43, 32.01], [1.69, 1.85, 31.5], [0.62, 0.46, 30.74], [4.59, 1.84, 29.83], [2.43, 3.24, 46.89], [2.93, 4.64, 45.89], [3.99, 3.25, 45.09], [1.59, 4.64, 44.6], [0.69, 3.24, 43.74], [4.48, 4.64, 42.85], [2.17, 3.24, 42.45], [3.0, 4.64, 41.56], [3.84, 3.25, 40.66], [1.53, 4.65, 40.27], [0.7, 3.24, 39.38], [4.47, 4.64, 38.49], [2.17, 3.24, 38.1], [3.0, 4.64, 37.2], [3.84, 3.25, 36.31], [1.53, 4.65, 35.92], [0.7, 3.24, 35.02], [4.47, 4.64, 34.15], [2.17, 3.24, 33.75], [2.99, 4.64, 32.88], [3.9, 3.26, 32.02], [1.67, 4.64, 31.53], [0.61, 3.25, 30.71], [0.15, 4.65, 29.7], [2.43, 6.04, 46.89], [2.93, 7.44, 45.89], [3.99, 6.04, 45.09], [1.59, 7.44, 44.6], [0.69, 6.04, 43.74], [4.48, 7.44, 42.85], [2.17, 6.04, 42.45], [3.0, 7.44, 41.56], [3.84, 6.05, 40.66], [1.53, 7.44, 40.27], [0.7, 6.04, 39.38], [4.47, 7.44, 38.49], [2.17, 6.04, 38.1], [3.0, 7.44, 37.2], [3.84, 6.05, 36.31], [1.53, 7.44, 35.92], [0.7, 6.04, 35.02], [4.47, 7.44, 34.14], [2.16, 6.06, 33.74], [3.01, 7.45, 32.83], [3.9, 6.03, 32.02], [1.69, 7.44, 31.46], [0.62, 6.02, 30.77], [4.6, 7.37, 29.78], [2.43, 8.84, 46.89], [2.93, 10.24, 45.89], [3.99, 8.84, 45.09], [1.59, 10.24, 44.6], [0.69, 8.84, 43.74], [4.48, 10.24, 42.85], [2.17, 8.84, 42.45], [3.0, 10.24, 41.56], [3.84, 8.84, 40.66], [1.53, 10.24, 40.27], [0.7, 8.84, 39.38], [4.47, 10.23, 38.49], [2.17, 8.84, 38.1], [3.0, 10.24, 37.2], [3.84, 8.84, 36.31], [1.53, 10.24, 35.92], [0.7, 8.84, 35.02], [4.47, 10.24, 34.14], [2.17, 8.84, 33.72], [3.0, 10.23, 32.83], [3.92, 8.84, 31.97], [1.69, 10.24, 31.47], [0.64, 8.84, 30.62], [0.05, 10.27, 29.7], [2.43, 11.64, 46.89], [2.93, 13.03, 45.89], [3.99, 11.64, 45.09], [1.59, 13.04, 44.6], [0.69, 11.64, 43.74], [4.48, 13.04, 42.85], [2.17, 11.64, 42.45], [3.0, 13.03, 41.56], [3.84, 11.64, 40.66], [1.53, 13.04, 40.27], [0.7, 11.64, 39.38], [4.47, 13.03, 38.49], [2.17, 11.63, 38.1], [3.0, 13.03, 37.2], [3.84, 11.64, 36.31], [1.53, 13.04, 35.92], [0.7, 11.64, 35.02], [4.47, 13.04, 34.14], [2.16, 11.64, 33.72], [3.0, 13.04, 32.83], [3.9, 11.64, 32.0], [1.68, 13.03, 31.45], [0.61, 11.62, 30.72], [0.05, 13.0, 29.7], [2.43, 14.43, 46.89], [2.93, 15.83, 45.89], [3.99, 14.43, 45.09], [1.59, 15.83, 44.6], [0.69, 14.43, 43.74], [4.48, 15.83, 42.85], [2.17, 14.43, 42.45], [3.0, 15.83, 41.56], [3.84, 14.44, 40.66], [1.53, 15.84, 40.27], [0.7, 14.43, 39.38], [4.47, 15.83, 38.49], [2.17, 14.43, 38.1], [3.0, 15.83, 37.2], [3.84, 14.44, 36.31], [1.53, 15.84, 35.92], [0.7, 14.43, 35.02], [4.47, 15.83, 34.13], [2.17, 14.44, 33.72], [3.01, 15.83, 32.82], [3.92, 14.43, 31.96], [1.69, 15.85, 31.46], [0.65, 14.45, 30.63], [4.6, 15.88, 29.75], [2.43, 17.23, 46.89], [2.93, 18.63, 45.89], [3.99, 17.23, 45.09], [1.59, 18.63, 44.6], [0.69, 17.23, 43.74], [4.48, 18.63, 42.85], [2.17, 17.23, 42.45], [3.0, 18.63, 41.56], [3.84, 17.24, 40.66], [1.53, 18.63, 40.27], [0.7, 17.23, 39.38], [4.47, 18.63, 38.49], [2.17, 17.23, 38.1], [3.0, 18.63, 37.2], [3.84, 17.24, 36.31], [1.53, 18.63, 35.92], [0.7, 17.23, 35.02], [4.47, 18.63, 34.14], [2.17, 17.22, 33.74], [2.99, 18.63, 32.88], [3.89, 17.25, 31.99], [1.66, 18.63, 31.51], [0.6, 17.25, 30.71], [0.14, 18.66, 29.67]], "largest_force_eV_per_A": 0.119}, "notes_on_the_results": {"warnings": ["In r²SCAN's narrower gaps the two crystals' bands overlap, so charge that passes between them may make the offsets too small."]}, "run_times": ["structure search with the learned potential PET-MAD and D3 (228 atoms): 753 s on 16 vCPUs (Intel Xeon).", "r²SCAN+rVV10 potentials and edges of a bulk crystal in our DFT code, 2 runs (2 to 6 atoms): 4 s each on 16 vCPUs (AMD EPYC).", "HSE06 band edges of a bulk crystal in our DFT code, 2 runs (2 to 6 atoms): 5 to 9 s each on 16 vCPUs (AMD EPYC).", "r²SCAN+rVV10 relaxation of a slab in our DFT code, 4 runs (60 to 228 atoms): 63 to 3,840 s each on 16 vCPUs (AMD EPYC, Intel Xeon).", "r²SCAN+rVV10 single point of a slab in our DFT code (228 atoms): 288 s on 60 vCPUs (AMD EPYC).", "r²SCAN+rVV10 single point of a slab in our DFT code, 2 runs (60 to 168 atoms): 103 to 143 s each on 16 vCPUs (AMD EPYC)."]}